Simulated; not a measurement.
{"material": "P4₂/mnm MgH₂(101) on P-1 HfZrO₄(101) [baddeleyite (-101)]", "family": "junctions of semiconductors and insulators", "design": {"substrate": "HfZrO4", "film": "MgH2", "fit": 1}, "method": "One abrupt interface between two stoichiometric slabs in vacuum, at 0 K, with the film strained to the substrate. Indices are on the axes of each space group's standard setting. Each crystal was relaxed beforehand in r²SCAN+rVV10 in VASP. The learned potential PET-MAD ranked its faces and endings, and with D3 chose the arrangement, and but for magnetic metals and some other magnets set the film's thinning and inner displacements and each slab's far face, which DFT holds as they are. r²SCAN+rVV10 in our DFT code (PAW, 480 eV, dipole correction) relaxed up to 6 Å on each side of the interface, and the same atoms of each slab alone, for up to three pairs of endings. The values are those of the pair with the highest work of separation less the cost of its two cuts, which is the potential's less what the bare slabs gain in DFT. Band edges are those of the unstrained bulk crystals in HSE06, plus any spin–orbit shift from r²SCAN in VASP, lined up by the atoms' potentials in each slab's middle, and followed to the interface along any field there.", "check_against_measurements": {"summary": "The valence offsets were compared with published measurements on 103 pairs, whatever face was measured, and the conduction offsets on 40, many of them derived from measured gaps. They were 0.91 and 0.93 eV off (root mean square). Half of the valence offsets were within 0.38 eV, but 19 missed by over 1 eV, and the worst by 3.9 eV. Sorted afterwards, those with a face that is said to be made neutral by a partly filled plane, or with a warning of a field, did no better than predicting no change, and those with a gap of over 6 eV were about 1.2 eV off. The work and the dipole are unchecked. About a fifth of the library was added after this comparison: most of its magnets, ordered alloys and semimetals, every crystal of over 24 atoms, and those with Pr, Nd or a noble gas.", "properties": {"valence offset": {"bar": "missed, with a mean error in a change of 0.92 eV, against a bar of 0.35 and 1.76 for predicting no change", "least_change_taken_as_resolved": "0.95 eV"}, "conduction offset": {"bar": "missed, with a mean error in a change of 0.70 eV, against a bar of 0.35 and 1.42 for predicting no change", "least_change_taken_as_resolved": "0.95 eV"}}}, "warnings": ["Under this face, HfZrO₄'s ordered cell has planes with unlike shares of Hf and Zr, where a random alloy's are alike. So its bare levels and the values belong to this ordering and ending, and needn't be the alloy's.", "HfZrO₄ is a small ordered cell, which stands for a crystal whose mixed atoms are usually disordered. Its gap and band edges may differ from a random one's by a few tenths of an eV.", "Nothing tests how far the two crystals would react in time, or whether this interface could be grown. Other faces, endings or oxygen contents can give very different values."], "caution": "Some of these results are doubtful; see the notes after them.", "substrate": {"formula": "HfZrO4", "space_group": "P-1", "lattice_lengths_A": [5.118, 5.194, 5.295], "face": "(101)", "cells_in_the_ending": 1, "outer_planes_before_relaxing": "O, HfO at 0.7 Å, HfO at 1.1 Å, O₂ at 1.9 Å (the cut goes through a plane of O₂, and leaves it partly filled, with O)", "on_the_relaxed_bare_face": "each element's outermost atom lies at a depth of 0.0 Å for O, 0.9 Å for Hf and 2.6 Å for Zr", "hse06_gap_eV": 5.37, "r2scan_rvv10_gap_without_spin_orbit_coupling_eV": 4.29, "spin_orbit_coupling_included": true, "bare_ionisation_energy_eV": 7.59, "bare_electron_affinity_eV": 2.22}, "film": {"formula": "MgH2", "space_group": "P4_2/mnm", "lattice_lengths_A": [4.468, 4.468, 2.988], "face": "(101)", "cells_in_the_ending": 1, "outer_planes_before_relaxing": "H₂, Mg₂ at 0.8 Å, H₂ at 1.5 Å, H₂ at 2.5 Å", "on_the_relaxed_bare_face": "each element's outermost atom lies at a depth of 0.0 Å for H and 0.8 Å for Mg", "note": "The lattice lengths are the unstrained crystal's, and the bare levels the strained film's.", "hse06_gap_eV": 4.88, "r2scan_rvv10_gap_without_spin_orbit_coupling_eV": 4.37, "spin_orbit_coupling_included": false, "bare_ionisation_energy_eV": 6.75, "bare_electron_affinity_eV": 1.87}, "fit": "3 cells of MgH₂(101) on 2 of HfZrO₄(101), with [10-1] along [010], in 70.0 Å² and 264 atoms; the film is strained by +0.5% and −3.4% in the plane and +0.7% along its normal", "values": {"valence_offset_eV": 1.37, "conduction_offset_eV": 0.88, "work_of_separation_J_per_m2": 1.35, "shortest_distance_across_A": 1.86, "interface_dipole_eV": 0.53, "alignment": "staggered (type II), with the lower conduction edge in HfZrO₄ and the higher valence edge in MgH₂"}, "standard_errors": {}, "definitions": {"valence_offset_eV": "The film's valence edge less the substrate's.", "conduction_offset_eV": "The film's conduction edge less the substrate's.", "work_of_separation_J_per_m2": "The energy to part the interface into two relaxed slabs, with the film still strained.", "shortest_distance_across_A": "The shortest distance between an atom of the substrate and one of the film.", "interface_dipole_eV": "How far joining raises the film's levels against the substrate's, from where a common vacuum level puts them."}, "search": ["the learned potential PET-MAD, with D3's dispersion, relaxed 32 placings of 2 pairs of endings, and has a work of separation of 1.39 J/m² for this one", "HfZrO₄ ends, before relaxing and in one cell of its face, in O, HfO at 0.7 Å, HfO at 1.1 Å, O₂ at 1.9 Å (the cut goes through a plane of O₂, and leaves it partly filled, with O)", "MgH₂ ends, before relaxing and in one cell of its face, in H₂, Mg₂ at 0.8 Å, H₂ at 1.5 Å, H₂ at 2.5 Å", "HfZrO₄'s indices are on its ordered cell's axes, and its (101) is the (-101) face of its parent baddeleyite"], "other_endings": ["in the same DFT with HfZrO₄ ending in O, ZrO at 0.7 Å, ZrO at 1.1 Å, O₂ at 1.9 Å (the cut goes through a plane of O₂, and leaves it partly filled, with O), which ranks 0.13 J/m² behind: valence offset +0.79 eV, conduction offset +0.31 eV, dipole +0.08 eV and work of separation 1.22 J/m², with a bare ionisation energy of 7.47 eV for HfZrO₄ and H–Zr nearest across (its joined cell's furthest atom, of H, moved 1.57 Å; less sure, for a rearranged joined cell and the start of a reaction or of mixing)"], "bonding": "shortest distance across 1.86 Å (H–Hf, the film's atom first); contacts within 1.17 times their covalent radii and 0.7 Å of both atoms' shortest: H–Hf 5.7 per nm² at 1.86–2.18 Å, Mg–O 5.7 per nm² at 1.94–2.41 Å", "structure": {"cell_A": [[5.194, 0.0, 0.0], [0.002, 13.476, 0.0], [0.0, 0.0, 53.76]], "symbols": "O Zr O O Zr O O Hf O O Hf O O Zr O O Zr O O Hf O O Hf O O Zr O O Zr O O Hf O O Hf O O Zr O O Zr O O Hf O O Hf O O Zr O O Zr O O Hf O O Hf O O Zr O O Zr O O Hf O O Hf O O Zr O O Zr O O Hf O O Hf O O Zr O O Zr O O Hf O O Hf O O Zr O O Zr O O Hf O O Hf O O Zr O O Zr O O Hf O O Hf O H H Mg Mg H H H H Mg Mg H H H H Mg Mg H H H H Mg Mg H H H H Mg Mg H H H H Mg Mg H H H H Mg Mg H H H H Mg Mg H H H H Mg Mg H H H H Mg Mg H H H H Mg Mg H H H H Mg Mg H H H H Mg Mg H H H H Mg Mg H H H H Mg Mg H H H H Mg Mg H H H H Mg Mg H H H H Mg Mg H H H H Mg Mg H H H H Mg Mg H H H H Mg Mg H H H H Mg Mg H H H H Mg Mg H H H H Mg Mg H H", "substrate_atoms": 120, "positions_from_the_learned_potential_A": [[4.85, 0.86, 6.95], [5.08, 5.8, 7.9], [4.02, 3.84, 7.88], [1.3, 4.19, 8.09], [0.15, 2.32, 8.28], [1.01, 0.34, 8.94], [3.56, 6.02, 9.13], [2.81, 4.04, 9.57], [3.92, 2.04, 9.78], [1.41, 2.52, 10.11], [2.45, 0.57, 10.32], [1.79, 5.34, 10.85], [4.36, 4.21, 11.04], [5.02, 2.32, 11.71], [3.99, 0.32, 11.86], [1.32, 0.79, 12.11], [0.27, 5.52, 12.21], [0.92, 3.59, 12.88], [3.5, 2.49, 13.08], [2.85, 0.53, 13.69], [3.89, 5.29, 13.83], [1.4, 5.77, 14.09], [2.43, 3.79, 14.24], [1.78, 1.84, 14.85], [4.37, 0.73, 15.04], [5.01, 5.52, 15.68], [3.96, 3.54, 15.82], [1.31, 4.02, 16.07], [0.26, 2.03, 16.21], [0.9, 0.09, 16.85], [3.49, 5.72, 17.04], [2.84, 3.77, 17.65], [3.88, 1.78, 17.8], [1.38, 2.27, 18.06], [2.42, 0.28, 18.21], [1.77, 5.07, 18.82], [4.35, 3.96, 19.01], [5.0, 2.02, 19.65], [3.95, 0.03, 19.79], [1.3, 0.51, 20.04], [0.25, 5.27, 20.18], [0.89, 3.32, 20.82], [3.48, 2.21, 21.01], [2.82, 0.26, 21.62], [3.87, 5.12, 21.82], [1.34, 5.52, 22.03], [2.42, 3.5, 22.16], [1.76, 1.6, 22.76], [4.33, 0.41, 22.98], [5.02, 5.18, 23.63], [4.01, 3.26, 23.65], [1.35, 3.76, 24.04], [0.23, 1.73, 24.18], [1.0, 6.52, 24.65], [3.69, 5.18, 25.25], [2.84, 3.25, 25.54], [3.79, 1.47, 25.53], [1.31, 1.99, 25.96], [2.33, 0.05, 26.11], [2.95, 3.61, 27.45], [4.85, 7.59, 6.95], [5.08, 12.54, 7.9], [4.02, 10.57, 7.88], [1.3, 10.93, 8.09], [0.15, 9.06, 8.28], [1.02, 7.08, 8.94], [3.56, 12.76, 9.13], [2.81, 10.78, 9.57], [3.92, 8.78, 9.78], [1.41, 9.25, 10.11], [2.45, 7.31, 10.32], [1.79, 12.08, 10.85], [4.36, 10.95, 11.04], [5.03, 9.06, 11.71], [3.99, 7.06, 11.86], [1.32, 7.52, 12.11], [0.27, 12.26, 12.21], [0.92, 10.33, 12.88], [3.5, 9.22, 13.08], [2.85, 7.27, 13.69], [3.89, 12.03, 13.83], [1.4, 12.51, 14.09], [2.43, 10.53, 14.24], [1.78, 8.58, 14.85], [4.37, 7.47, 15.04], [5.01, 12.26, 15.68], [3.96, 10.28, 15.82], [1.31, 10.75, 16.07], [0.26, 8.77, 16.21], [0.9, 6.83, 16.85], [3.49, 12.46, 17.04], [2.84, 10.5, 17.65], [3.88, 8.52, 17.8], [1.38, 9.01, 18.06], [2.42, 7.02, 18.21], [1.77, 11.81, 18.82], [4.36, 10.7, 19.01], [5.0, 8.75, 19.65], [3.95, 6.77, 19.79], [1.3, 7.25, 20.04], [0.25, 12.01, 20.18], [0.89, 10.06, 20.82], [3.48, 8.95, 21.01], [2.78, 7.03, 21.61], [3.86, 11.73, 21.78], [1.37, 12.23, 22.02], [2.38, 10.28, 22.19], [1.61, 8.33, 22.7], [3.94, 7.15, 23.47], [4.98, 11.98, 23.63], [3.93, 10.02, 23.8], [1.33, 10.55, 24.07], [0.25, 8.59, 24.23], [1.01, 13.28, 24.66], [3.71, 12.18, 25.22], [2.84, 10.28, 25.73], [4.13, 8.5, 25.95], [1.6, 8.67, 25.72], [2.81, 7.0, 25.36], [1.91, 11.68, 26.86], [1.91, 7.76, 46.81], [4.51, 7.1, 46.81], [3.0, 6.47, 45.99], [0.4, 8.4, 45.99], [3.97, 9.37, 45.34], [1.38, 9.99, 45.34], [0.26, 7.73, 44.22], [2.86, 7.15, 44.22], [1.29, 6.29, 43.53], [3.88, 8.59, 43.53], [2.32, 9.39, 42.78], [4.92, 9.97, 42.78], [3.79, 7.73, 41.78], [1.19, 7.15, 41.78], [4.82, 6.32, 41.04], [2.22, 8.56, 41.04], [0.7, 9.43, 40.27], [3.3, 9.94, 40.27], [2.14, 7.69, 39.31], [4.73, 7.18, 39.31], [3.21, 6.32, 38.54], [0.62, 8.56, 38.54], [4.29, 9.43, 37.77], [1.69, 9.94, 37.77], [0.53, 7.69, 36.81], [3.13, 7.18, 36.81], [1.61, 6.32, 36.04], [4.2, 8.56, 36.04], [2.69, 9.43, 35.27], [0.09, 9.94, 35.27], [4.12, 7.69, 34.31], [1.52, 7.18, 34.3], [0.0, 6.32, 33.54], [2.6, 8.56, 33.54], [1.04, 9.41, 32.79], [3.64, 9.95, 32.79], [2.43, 7.69, 31.78], [5.09, 7.19, 31.79], [3.56, 6.39, 30.98], [0.88, 8.6, 30.99], [4.53, 9.39, 30.26], [1.99, 9.94, 30.3], [0.75, 7.78, 29.13], [3.38, 7.23, 29.26], [1.65, 6.25, 28.59], [4.39, 8.62, 28.23], [2.85, 9.61, 27.72], [0.05, 10.21, 27.92], [1.91, 12.25, 46.81], [4.51, 11.6, 46.81], [3.0, 10.97, 45.99], [0.4, 12.89, 45.99], [3.97, 0.38, 45.34], [1.38, 1.01, 45.34], [0.26, 12.22, 44.22], [2.86, 11.64, 44.22], [1.29, 10.78, 43.53], [3.88, 13.08, 43.53], [2.32, 0.41, 42.78], [4.92, 0.99, 42.78], [3.79, 12.23, 41.78], [1.19, 11.64, 41.78], [4.82, 10.81, 41.04], [2.22, 13.06, 41.04], [0.7, 0.45, 40.27], [3.3, 0.96, 40.27], [2.14, 12.18, 39.31], [4.73, 11.68, 39.31], [3.21, 10.81, 38.54], [0.62, 13.06, 38.54], [4.29, 0.45, 37.77], [1.69, 0.96, 37.77], [0.53, 12.18, 36.81], [3.13, 11.68, 36.81], [1.61, 10.81, 36.04], [4.2, 13.06, 36.04], [2.68, 0.45, 35.27], [0.09, 0.96, 35.27], [4.12, 12.18, 34.31], [1.52, 11.68, 34.3], [0.0, 10.81, 33.54], [2.6, 13.06, 33.54], [1.08, 0.46, 32.81], [3.67, 0.94, 32.83], [2.5, 12.18, 31.84], [5.07, 11.7, 31.86], [3.56, 10.81, 31.0], [0.99, 13.09, 31.09], [4.66, 0.47, 30.33], [2.02, 0.97, 30.27], [0.78, 12.1, 29.54], [3.39, 11.75, 29.33], [1.69, 10.82, 28.6], [4.64, 13.03, 28.66], [3.26, 0.58, 27.88], [0.95, 0.45, 27.78], [1.9, 3.27, 46.81], [4.51, 2.61, 46.81], [3.0, 1.98, 45.99], [0.4, 3.91, 45.99], [3.97, 4.87, 45.34], [1.38, 5.5, 45.34], [0.26, 3.24, 44.22], [2.86, 2.65, 44.22], [1.29, 1.79, 43.53], [3.88, 4.09, 43.53], [2.32, 4.9, 42.78], [4.92, 5.48, 42.78], [3.79, 3.24, 41.78], [1.19, 2.65, 41.78], [4.82, 1.82, 41.04], [2.22, 4.07, 41.04], [0.7, 4.94, 40.27], [3.3, 5.45, 40.27], [2.14, 3.2, 39.31], [4.73, 2.69, 39.31], [3.21, 1.82, 38.54], [0.62, 4.07, 38.54], [4.29, 4.94, 37.77], [1.69, 5.45, 37.77], [0.53, 3.2, 36.81], [3.13, 2.69, 36.81], [1.61, 1.82, 36.04], [4.2, 4.07, 36.04], [2.69, 4.94, 35.27], [0.09, 5.45, 35.27], [4.12, 3.2, 34.31], [1.52, 2.69, 34.3], [0.0, 1.82, 33.54], [2.6, 4.07, 33.54], [1.06, 4.94, 32.77], [3.64, 5.47, 32.76], [2.43, 3.15, 31.89], [5.05, 2.69, 31.86], [3.52, 1.76, 31.12], [0.94, 4.0, 31.05], [4.67, 4.99, 30.31], [2.08, 5.34, 30.2], [0.75, 3.11, 29.3], [3.49, 2.77, 29.63], [2.08, 2.1, 28.5], [4.43, 4.08, 28.61], [2.73, 6.56, 27.17], [0.27, 5.38, 27.78]], "relaxed_positions_A": [[4.85, 0.86, 6.95], [5.08, 5.8, 7.9], [4.02, 3.84, 7.88], [1.3, 4.19, 8.09], [0.15, 2.32, 8.28], [1.01, 0.34, 8.94], [3.56, 6.02, 9.13], [2.81, 4.04, 9.57], [3.92, 2.04, 9.78], [1.41, 2.52, 10.11], [2.45, 0.57, 10.32], [1.79, 5.34, 10.85], [4.36, 4.21, 11.04], [5.02, 2.32, 11.71], [3.99, 0.32, 11.86], [1.32, 0.79, 12.11], [0.27, 5.52, 12.21], [0.92, 3.59, 12.88], [3.5, 2.49, 13.08], [2.85, 0.53, 13.69], [3.89, 5.29, 13.83], [1.4, 5.77, 14.09], [2.43, 3.79, 14.24], [1.78, 1.84, 14.85], [4.37, 0.73, 15.04], [5.01, 5.52, 15.68], [3.96, 3.54, 15.82], [1.31, 4.02, 16.07], [0.26, 2.03, 16.21], [0.9, 0.09, 16.85], [3.49, 5.72, 17.04], [2.84, 3.77, 17.65], [3.88, 1.78, 17.8], [1.38, 2.27, 18.06], [2.42, 0.28, 18.21], [1.77, 5.07, 18.82], [4.35, 3.96, 19.01], [5.0, 2.02, 19.65], [3.95, 0.03, 19.79], [1.3, 0.51, 20.04], [0.25, 5.27, 20.18], [0.89, 3.32, 20.82], [3.48, 2.21, 21.01], [2.83, 0.26, 21.63], [3.88, 5.11, 21.81], [1.35, 5.51, 22.01], [2.42, 3.5, 22.16], [1.76, 1.59, 22.75], [4.33, 0.4, 22.97], [5.01, 5.18, 23.63], [4.01, 3.25, 23.64], [1.35, 3.76, 24.04], [0.23, 1.72, 24.18], [1.01, 6.51, 24.64], [3.69, 5.18, 25.23], [2.85, 3.24, 25.54], [3.8, 1.46, 25.52], [1.33, 1.97, 25.94], [2.33, 0.05, 26.12], [2.98, 3.58, 27.45], [4.85, 7.59, 6.95], [5.08, 12.54, 7.9], [4.02, 10.57, 7.88], [1.3, 10.93, 8.09], [0.15, 9.06, 8.28], [1.02, 7.08, 8.94], [3.56, 12.76, 9.13], [2.81, 10.78, 9.57], [3.92, 8.78, 9.78], [1.41, 9.25, 10.11], [2.45, 7.31, 10.32], [1.79, 12.08, 10.85], [4.36, 10.95, 11.04], [5.03, 9.06, 11.71], [3.99, 7.06, 11.86], [1.32, 7.52, 12.11], [0.27, 12.26, 12.21], [0.92, 10.33, 12.88], [3.5, 9.22, 13.08], [2.85, 7.27, 13.69], [3.89, 12.03, 13.83], [1.4, 12.51, 14.09], [2.43, 10.53, 14.24], [1.78, 8.58, 14.85], [4.37, 7.47, 15.04], [5.01, 12.26, 15.68], [3.96, 10.28, 15.82], [1.31, 10.75, 16.07], [0.26, 8.77, 16.21], [0.9, 6.83, 16.85], [3.49, 12.46, 17.04], [2.84, 10.5, 17.65], [3.88, 8.52, 17.8], [1.38, 9.01, 18.06], [2.42, 7.02, 18.21], [1.77, 11.81, 18.82], [4.36, 10.7, 19.01], [5.0, 8.75, 19.65], [3.95, 6.77, 19.79], [1.3, 7.25, 20.04], [0.25, 12.01, 20.18], [0.89, 10.06, 20.82], [3.48, 8.95, 21.01], [2.79, 7.03, 21.63], [3.86, 11.72, 21.77], [1.38, 12.23, 22.01], [2.39, 10.28, 22.2], [1.61, 8.32, 22.7], [3.94, 7.14, 23.45], [4.98, 11.98, 23.63], [3.92, 10.02, 23.79], [1.32, 10.54, 24.06], [0.25, 8.58, 24.24], [1.0, 13.27, 24.66], [3.7, 12.17, 25.21], [2.85, 10.28, 25.75], [4.14, 8.47, 25.94], [1.62, 8.67, 25.73], [2.81, 6.99, 25.38], [1.92, 11.67, 26.86], [1.89, 7.77, 46.86], [4.49, 7.11, 46.86], [2.98, 6.48, 46.04], [0.38, 8.41, 46.04], [3.95, 9.38, 45.39], [1.36, 10.0, 45.39], [0.24, 7.74, 44.27], [2.84, 7.15, 44.27], [1.27, 6.3, 43.59], [3.86, 8.6, 43.58], [2.3, 9.4, 42.83], [4.9, 9.98, 42.83], [3.77, 7.74, 41.83], [1.17, 7.16, 41.84], [4.8, 6.32, 41.09], [2.2, 8.57, 41.09], [0.68, 9.44, 40.32], [3.28, 9.95, 40.33], [2.12, 7.7, 39.36], [4.71, 7.19, 39.36], [3.19, 6.32, 38.59], [0.6, 8.57, 38.59], [4.27, 9.44, 37.82], [1.67, 9.95, 37.82], [0.51, 7.7, 36.86], [3.11, 7.19, 36.86], [1.59, 6.32, 36.09], [4.18, 8.57, 36.09], [2.67, 9.44, 35.32], [0.07, 9.95, 35.32], [4.1, 7.7, 34.36], [1.5, 7.19, 34.36], [-0.02, 6.32, 33.59], [2.58, 8.57, 33.59], [1.04, 9.43, 32.81], [3.64, 9.95, 32.81], [2.43, 7.7, 31.81], [5.08, 7.2, 31.82], [3.55, 6.39, 31.03], [0.89, 8.61, 31.04], [4.56, 9.42, 30.26], [2.0, 9.95, 30.29], [0.75, 7.8, 29.15], [3.37, 7.24, 29.28], [1.63, 6.26, 28.62], [4.37, 8.66, 28.32], [2.86, 9.61, 27.69], [0.07, 10.2, 27.87], [1.89, 12.26, 46.86], [4.49, 11.61, 46.86], [2.98, 10.97, 46.04], [0.38, 12.9, 46.04], [3.95, 0.39, 45.39], [1.36, 1.02, 45.39], [0.24, 12.23, 44.27], [2.84, 11.65, 44.27], [1.27, 10.79, 43.59], [3.86, 13.09, 43.58], [2.3, 0.42, 42.83], [4.9, 1.0, 42.83], [3.77, 12.24, 41.83], [1.17, 11.65, 41.84], [4.8, 10.82, 41.09], [2.2, 13.06, 41.09], [0.68, 0.46, 40.32], [3.28, 0.97, 40.33], [2.12, 12.19, 39.36], [4.71, 11.69, 39.36], [3.19, 10.82, 38.59], [0.6, 13.06, 38.59], [4.27, 0.46, 37.82], [1.67, 0.97, 37.82], [0.51, 12.19, 36.86], [3.11, 11.69, 36.86], [1.59, 10.82, 36.09], [4.19, 13.06, 36.09], [2.67, 0.46, 35.32], [0.07, 0.97, 35.32], [4.1, 12.19, 34.36], [1.5, 11.69, 34.36], [-0.02, 10.82, 33.59], [2.58, 13.06, 33.59], [1.07, 0.48, 32.84], [3.66, 0.95, 32.86], [2.49, 12.2, 31.87], [5.07, 11.7, 31.88], [3.56, 10.83, 31.04], [0.98, 13.09, 31.14], [4.67, 0.5, 30.37], [2.04, 0.96, 30.27], [0.8, 12.14, 29.54], [3.4, 11.74, 29.33], [1.69, 10.83, 28.62], [4.63, 13.07, 28.71], [3.27, 0.57, 27.86], [0.97, 0.45, 27.78], [1.88, 3.28, 46.86], [4.49, 2.62, 46.86], [2.98, 1.99, 46.04], [0.38, 3.91, 46.04], [3.95, 4.88, 45.39], [1.36, 5.51, 45.39], [0.24, 3.25, 44.27], [2.84, 2.66, 44.27], [1.27, 1.8, 43.59], [3.86, 4.1, 43.58], [2.3, 4.91, 42.83], [4.9, 5.49, 42.83], [3.77, 3.25, 41.83], [1.17, 2.66, 41.84], [4.8, 1.83, 41.09], [2.2, 4.08, 41.09], [0.68, 4.95, 40.32], [3.28, 5.46, 40.33], [2.12, 3.21, 39.36], [4.71, 2.7, 39.36], [3.19, 1.83, 38.59], [0.6, 4.08, 38.59], [4.27, 4.95, 37.82], [1.67, 5.46, 37.82], [0.51, 3.21, 36.86], [3.11, 2.7, 36.86], [1.59, 1.83, 36.09], [4.18, 4.08, 36.09], [2.67, 4.95, 35.32], [0.07, 5.46, 35.32], [4.1, 3.21, 34.36], [1.5, 2.7, 34.36], [-0.02, 1.83, 33.59], [2.58, 4.08, 33.59], [1.06, 4.96, 32.8], [3.64, 5.47, 32.78], [2.43, 3.17, 31.91], [5.05, 2.7, 31.89], [3.51, 1.78, 31.17], [0.93, 4.02, 31.1], [4.68, 5.01, 30.31], [2.09, 5.33, 30.21], [0.77, 3.13, 29.33], [3.52, 2.75, 29.64], [2.09, 2.09, 28.54], [4.43, 4.07, 28.64], [2.69, 6.52, 27.18], [0.28, 5.34, 27.77]], "largest_force_eV_per_A": 0.069}, "notes_on_the_results": {"warnings": ["HfZrO₄'s bare levels, and so the dipole, are those of its partly filled plane, and may be far from a real surface's. So may the line-up, where the crystals hardly bond.", "The joined cell has rearranged, moving an atom of O in HfZrO₄ by 1.9 Å and an atom of H in MgH₂ by 1.7 Å, and another search could end elsewhere.", "The crystals have begun to react or mix, and the values include that. These atoms have lost at least half of their shortest bonds to their own crystal, and are bonded to the other: 1 O of HfZrO₄ (from Hf to Mg) and 1 H of MgH₂ (from Mg to Hf)."]}, "run_times": ["structure search with the learned potential PET-MAD and D3 (264 atoms): 1,053 s on 16 vCPUs (AMD EPYC).", "r²SCAN+rVV10 potentials and edges of a bulk crystal in our DFT code, 2 runs (6 to 12 atoms): 4 to 6 s each on 16 vCPUs (AMD EPYC).", "HSE06 band edges of a bulk crystal in our DFT code, 2 runs (6 to 12 atoms): 4 to 9 s each on 16 vCPUs (AMD EPYC).", "r²SCAN+rVV10 relaxation of a slab in our DFT code, 5 runs (120 to 264 atoms): 30 to 2,033 s each on 16 vCPUs (AMD EPYC, Intel Xeon).", "r²SCAN+rVV10 single point of a slab in our DFT code, 5 runs (120 to 264 atoms): 29 to 305 s each on 16 vCPUs (AMD EPYC)."]}